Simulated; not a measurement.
{"reaction": "Rh(EtCp)(cod) + AlCl3 → Rh(cod)Cl + Al(EtCp)Cl2", "what": "Exchange of ligands in the gas: EtCp on Rh changes places with Cl on the Al of AlCl3.", "abbreviations": {"EtCp": "ethylcyclopentadienyl, C7H9", "cod": "1,5-cyclooctadiene, C8H12"}, "about": "One reaction of two uncharged molecules in the gas. The first is a precursor for atomic layer or chemical vapour deposition, a fragment of one or the product of its earlier exchanges, and the other a co-reactant, etchant, by-product or radical that it may meet. Such reactions run where doses overlap, and are only analogues of those on a surface. The reaction was listed by rule, so the same pair may react faster in another way, and its molecules may never have been made. Each is taken as a monomer, though some, such as BH3 and many of Al's, dimerise. Formulas show which atoms are joined, and no multiple bonds.", "method": {"program": "PySCF 2.15.1, in Gaussian basis sets with density fitting. Elements beyond Kr have scalar-relativistic core potentials, and lighter ones no relativity.", "search": "The learned potential OrbMol-v2 searched each molecule's shapes, conformers and spins. It sought the path from random guesses with the bonds half made, and by drawing the free molecules together, and followed each saddle down on both sides. Isomers of one complex are taken to interconvert freely.", "structures": "The lowest few forms of each molecule and the lowest path's saddles were relaxed in ωB97X-D3(BJ), in def2-TZVP with def2-SVP on C and H. So were that path's intermediates, and the reactants' complex and the deepest one where the potential binds them by over 34 kJ/mol, in one whole spin. That functional also gave the harmonic vibrations (by finite differences), the dipoles, the Mayer bond orders and the Hirshfeld charges, whose free atoms are spherical, spin-restricted Hartree–Fock ones.", "energies": "Single points on those structures in def2-TZVPD, with no counterpoise correction. ωB97M-V is the main method, and each molecule has the spin that is lowest in it. Open shells are unrestricted, and so is a singlet saddle, pair's complex or molecule with a partly filled d shell, where ωB97X-D3(BJ) finds that lower. Those states were tested for stability only in that functional, from which the others start. The d⁰ molecules of Cr, Ru and Os were tested too, unless a doubt says otherwise, but are taken as open shells only where all four functionals prefer that by 8 kJ/mol or more, since exact exchange favours it. Other singlet molecules are restricted and untested. r²SCAN has no exact exchange, and usually puts barriers too low. Spin–orbit coupling is left out, but for the levels of free O, OH and halogen atoms, which are from separate first-order PBE0 runs in our DFT code.", "thermal_terms": "Ideal gases at 1 bar, of rigid rotors with unscaled harmonic vibrations, each in one conformer. The entropy of modes under about 100 cm⁻¹ is damped by Grimme's formula. All the methods share these terms.", "rates": "Transition-state theory from the free reactants over each saddle, with Eckart's tunnelling. That is in series with their meeting, as hard spheres 5 Å across, and with the products' parting, by detailed balance with such a meeting (or for a single product, with its falling apart at kT/h). They're forward rates, in the limit of high pressure, with any complex in a steady state. An error of 10 kJ/mol changes one eightfold at 300 °C. The shared entropies' error can be tenfold too, and isn't in the spread."}, "known_errors": ["Against measurements on small molecules, ωB97M-V missed three of our five marks. Its reaction enthalpies are off by 7 kJ/mol on average (8%) in 27 cases with no transition metal, which passed, and by 20 (24%) in 14 with one, which missed. Its 16 rates of abstraction are off threefold on average, which passed. Its 12 other rates are off twentyfold, and their changes between like cases by 106%, which missed. The worst are its only two of transition metals: Ti(NMe2)4 with NH3 is ten million times too slow, for no known reason, and Fe(CO)4 with H2, which changes spin, 20,000 times too fast. Its 20 activation energies are off by 7 kJ/mol (42%), which missed. In that order CCSD(T), which lacks that Ti case, is off by 6%, 16%, elevenfold, eightfold and 21%. Four more cases have no calculated rate. Nearly all the rates are of silanes and germanes, and none is of Mo, W, Ru, Rh or Ir, nor of an exchange between centres, a silylation, an addition to an oxo or a transfer of O.", "In 47 random cases with a rate, most of them small, a separate search from other random starts gave one over ten times higher in 1 (2%), by 300,000 times, and over ten times lower in 2.", "DFT refines only the potential's lowest saddle for a stage, unless that fails. "], "molecules": {"Rh(EtCp)(cod)": {"spin": "singlet", "reacting_bonds": ["Rh–C 2.21 Å, order 0.45; summed over that group's 5 donor atoms, 1.80"], "charges_e": ["Rh +0.35"], "dipole_D": 0.41, "symmetry_number": 1}, "AlCl3": {"spin": "singlet", "reacting_bonds": ["Al–Cl 2.07 Å, order 1.27"], "charges_e": ["Al +0.54"], "dipole_D": 0.0, "symmetry_number": 6}, "Rh(cod)Cl": {"spin": "singlet", "reacting_bonds": ["Rh–Cl 2.27 Å, order 0.83"], "charges_e": ["Rh +0.36"], "dipole_D": 5.62, "symmetry_number": 1}, "Al(EtCp)Cl2": {"spin": "singlet", "reacting_bonds": ["Al–C 2.18 Å, order 0.49; summed over that group's 5 donor atoms, 2.16"], "charges_e": ["Al +0.45"], "dipole_D": 4.37, "symmetry_number": 1}}, "reaction_enthalpy_at_298_K_kJ_mol": {"ωB97M-V": 129.9, "PW6B95-D3(BJ)": 113.7, "PBE0-D3(BJ)": 117.7, "r²SCAN-D4": 123.1, "range": "16.2 kJ/mol, 13% of their mean size", "signs": "agree"}, "of_which_zero_point_kJ_mol": 0.1, "reaction_entropy_at_298_K_J_mol_K": 32.0, "ωB97M-V_reaction_free_energy_at_1_bar_kJ_mol": {"100 °C": 118.0, "200 °C": 114.8, "300 °C": 111.5, "400 °C": 108.3}, "paths": [{"whole_spin": "singlet", "tries": 116, "path": "The lowest found. A lower one may exist.", "stages": [{"saddle_between": "the reactants' complex and an intermediate with both the old and the new bonds, by descents in DFT", "imaginary_mode_cm-1": "64i", "enthalpy_over_the_free_reactants_at_298_K_kJ_mol": {"ωB97M-V": -9.7, "PW6B95-D3(BJ)": -21.5, "PBE0-D3(BJ)": -17.3, "r²SCAN-D4": -14.4, "range": "11.8 kJ/mol, 75% of their mean size", "signs": "agree"}, "of_which_zero_point_kJ_mol": 3.0, "entropy_at_298_K_J_mol_K": -187.7, "parting": ["Rh–C 2.23 Å, order 0.43; summed over that group's 5 donor atoms, 1.14", "Al–Cl 2.15 Å, order 0.96"], "forming": ["Rh–Cl 3.31 Å, order 0.10", "Al–C 2.05 Å, order 0.68; summed over that group's 5 donor atoms, 0.71"], "charge_on_the_first_reactants_atoms_e": 0.37, "structure_Å": "Rh 0.00 0.00 0.00; C -2.75 1.70 4.45; H -3.77 1.39 4.17; H -2.27 0.88 5.01; H -2.83 2.56 5.14; C -1.92 2.08 3.22; H -0.91 2.37 3.53; H -2.36 2.97 2.72; C -1.84 0.97 2.22; C -1.26 -0.37 2.49; H -1.58 -0.87 3.42; C -1.51 -1.14 1.26; H -1.36 -2.22 1.18; C -2.18 -0.33 0.34; H -2.65 -0.66 -0.58; C -2.34 0.99 0.93; H -2.81 1.84 0.44; C 0.37 -1.64 -1.20; H -0.26 -2.47 -0.86; C -0.29 -0.63 -1.96; H -1.36 -0.78 -2.14; C 0.38 0.26 -3.00; H -0.34 0.48 -3.80; H 1.20 -0.30 -3.48; C 0.89 1.58 -2.39; H 0.07 2.32 -2.40; H 1.70 2.01 -3.00; C 1.34 1.42 -0.96; H 1.26 2.30 -0.32; C 2.12 0.37 -0.48; H 2.56 0.49 0.51; C 2.72 -0.74 -1.33; H 3.71 -0.98 -0.93; H 2.89 -0.38 -2.36; C 1.83 -1.99 -1.31; H 2.01 -2.62 -2.20; H 2.09 -2.60 -0.43; Al 0.68 -0.23 3.16; Cl 1.47 1.65 2.46; Cl 1.79 -1.87 2.36; Cl 0.57 -0.23 5.28"}, {"no_barrier": "On the potential the free products can fall together into an intermediate with both the old and the new bonds with no barrier. ωB97X-D3(BJ) single points at 19 places on that approach, from +7 to -188 kJ/mol over those molecules in their lowest spins, show none over 4 kJ/mol, though one between two of them wouldn't show, and that functional and basis tend to bind more than ωB97M-V does."}], "lowest_complexes_found": [{"what": "the reactants' complex", "enthalpy_over_the_free_reactants_at_298_K_kJ_mol": {"ωB97M-V": -90.1, "PW6B95-D3(BJ)": -91.6, "PBE0-D3(BJ)": -95.3, "r²SCAN-D4": -93.1, "range": "5.2 kJ/mol, 6% of their mean size", "signs": "agree"}, "entropy_at_298_K_J_mol_K": -174.4, "parting": ["Rh–C 2.20 Å, order 0.41; summed over that group's 5 donor atoms, 1.63", "Al–Cl 2.11 Å, order 1.12"], "forming": ["Rh–Cl 5.13 Å, order 0.00", "Al–C 2.14 Å, order 0.49; summed over that group's 5 donor atoms, 0.61"], "charge_on_the_first_reactants_atoms_e": 0.39}, {"what": "an intermediate with both the old and the new bonds", "enthalpy_over_the_free_reactants_at_298_K_kJ_mol": {"ωB97M-V": -47.5, "PW6B95-D3(BJ)": -54.0, "PBE0-D3(BJ)": -52.4, "r²SCAN-D4": -48.7, "range": "6.5 kJ/mol, 13% of their mean size", "signs": "agree"}, "entropy_at_298_K_J_mol_K": -177.3, "parting": ["Rh–C 2.36 Å, order 0.36; summed over that group's 5 donor atoms, 0.62", "Al–Cl 2.20 Å, order 0.74"], "forming": ["Rh–Cl 2.42 Å, order 0.49", "Al–C 2.02 Å, order 0.71; summed over that group's 5 donor atoms, 0.94"], "charge_on_the_first_reactants_atoms_e": 0.25}]}], "rates": {"°C": [100, 200, 300, 400], "log10_rate_constant_cm3_per_molecule_and_s": {"ωB97M-V": [-26.2, -22.3, -19.7, -18.0], "PW6B95-D3(BJ)": [-23.9, -20.5, -18.3, -16.7], "PBE0-D3(BJ)": [-24.5, -20.9, -18.6, -17.0], "r²SCAN-D4": [-25.2, -21.5, -19.1, -17.4], "range": [2.3, 1.8, 1.4, 1.3]}, "ωB97M-V_log10_chance_per_collision": [-16.5, -12.7, -10.2, -8.4], "ωB97M-V_limited_at_300_°C_by": "the products' parting, so this is only a ceiling, and the need to line up can make the real rate far lower", "ωB97M-V_tunnelling_factor_at_the_highest_saddle": [1.0, 1.0, 1.0, 1.0]}, "doubts": ["Some of these results are doubtful; see the notes after them."], "notes_on_the_results": {"doubts": ["Its highest saddle lies below the free reactants in electronic energy, where transition-state theory overstates the rate. No barrier was sought on the way into the complex before it."]}, "run_times": ["search over shapes, conformers and spins, with the learned potential OrbMol-v2 (37 atoms): 287 s on 16 vCPUs (AMD EPYC).", "ωB97X-D3(BJ) relaxations and vibrations, and single points in four functionals, in PySCF (37 atoms): 8,662 s on 16 vCPUs (Intel Xeon).", "search over shapes, conformers and spins, with the learned potential OrbMol-v2, 3 runs (4 to 22 atoms): 13 to 74 s each on 4 vCPUs (AMD EPYC, Intel Xeon).", "ωB97X-D3(BJ) relaxations and vibrations, and single points in four functionals, in PySCF (4 atoms): 68 s on 4 vCPUs (AMD EPYC).", "ωB97X-D3(BJ) relaxations and vibrations, and single points in four functionals, in PySCF, 2 runs (19 to 22 atoms): 1,912 to 3,801 s each on 8 vCPUs (AMD EPYC).", "search for a reaction's path, with the learned potential OrbMol-v2 (41 atoms): 3,707 s on 16 vCPUs (AMD EPYC).", "ωB97X-D3(BJ) saddle search and vibrations, and single points in four functionals, in PySCF (41 atoms): 44,956 s on 32 vCPUs (AMD EPYC).", "ωB97X-D3(BJ) single points along a path, in PySCF (41 atoms): 5,020 s on 32 vCPUs (AMD EPYC).", "ωB97X-D3(BJ) relaxation of a complex, its vibrations, and single points in four functionals, in PySCF, 2 runs (41 atoms): 9,946 to 10,847 s each on 32 vCPUs (AMD EPYC)."]}